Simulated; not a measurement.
{"title": "Electromigration barriers: the Si interstitial in CaSi", "crystal": {"formula": "CaSi", "structure": "CrB type", "space group": "Cmcm (63)", "r²SCAN conventional cell's edges in Å, and its angles": [4.544, 10.696, 3.901, 90.0, 90.0, 90.0]}, "method": "Plane-wave PAW DFT in our DFT code, in a periodic cell of 96 sites, at the perfect crystal's lattice at 0 K, with no spin–orbit coupling or zero-point energy. The learned potential PET-MAD proposed the starting structures, and gives none of the values. Structures and vibrations are r²SCAN's, without spin, with 0.25 eV of Gaussian smearing and k-points about 0.22 Å⁻¹ apart. Energies are single points on an interpolated mesh that is three times as fine, extrapolated from 0.15 eV of smearing to none, each with a search for lower electronic and magnetic states at 0.40 Å⁻¹. PBEsol and RPBE take those structures, scaled to their own volumes of the crystal. The smooth cutoff's middle is 360 eV in r²SCAN and 360 eV in the others. Each energy is corrected to zero pressure, by r²SCAN's stress and bulk modulus. The vibrations of form 2, form 3, form 4, the saddle of hop 4 and the saddle of hop 8 were run separately, in 30 minutes on an H100, and aren't among its listed runs.", "lab_check": "This method missed its lab check. The main method differed from the measured values of 12 energies of vacancies' formation and migration by 12% on average; 5 elements' activation energies of self-diffusion by 3% on average; 5 elements' diffusion coefficients at high temperatures by a factor of 6.9 on average (all too low); 7 tracers' activation energies in compounds by 27% on average (5 too high); and 4 tracers' diffusion coefficients in compounds by a factor of 110 on average (all too low). Those are in Al, Co, Cu, Mo, MoSi2, Ni2Si, Ni3Al, NiAl, TiAl and W, and we found no firm value for Ru, Rh or Ir. Only the compounds' tracers were outside our limits. Compounds were taken as exactly stoichiometric, though a slight excess of one element can move their energies by more than these misses.", "our_tests": "In r²SCAN, in five or six crystals of high symmetry, cells of over twice the size moved 24 single defects' formation energies by 2% on average (0.13 eV at most), and 10 vacancies' barriers by 2% (0.08 eV). One of those cells' 9 searches for an interstitial missed its lowest form, by 0.2 eV. Denser k-points moved such energies by under 1% on average, and prefactors by up to threefold. A second search, on another potential, repeated 20 of 20 defects' barriers, and VASP's single points differed on 13 by under 1% on average (0.04 eV at most). A search can still miss a lower form or route. ", "about": "As this defect travels it carries 1 Si atom with it. A migration barrier is the highest saddle of the lowest route found on which the defect advances without end, over the lowest form that has the same atoms, which needn't lie on that route. How much it carries depends on its number too, so the activation energy adds its formation energy, with atoms taken from or given to the bulk. That is an effective energy at 300 °C, with the chemical potentials that the bulk's single defects set at the exact composition. Rates are from classical harmonic transition-state theory, with the forms in equilibrium with each other, and are poor for barriers under about 0.15 eV. All methods use r²SCAN's vibrations of all the free atoms, in which any mode under 1.0 THz counts as that, but for a saddle's unstable one. Diffusion is that of a walk on the listed hops. A hop with no prefactor of its own takes that of r²SCAN's limiting one, and a form with no vibrations of its own takes the entropy of r²SCAN's lowest. The walk's count of parallel paths can be threefold off. The temperatures stand for a working chip, an accelerated test and the hottest step in making its wiring, at zero pressure. The current's force isn't calculated here. Lengths are in Å, volumes in Å³, charges in e and moments in μB. Bader charges are rough, and are left out where the program found their basins unstable.", "search": {"about": "The potential tried the extra atom's hops, alone and in exchange with a neighbour. The defect could have at most two further misplaced atoms or empty sites, within about 5 Å. It sought no saddle over 7 eV. r²SCAN screened the likely hops by single points, and refined the lowest routes by climbing-image elastic bands.", "on the potential": {"forms": 9, "elastic bands": 467}, "in r²SCAN": {"single points": 28, "relaxations": 10, "elastic bands": 16}}, "effective formation energy of its lowest form, eV": {"r²SCAN": 2.56, "PBEsol": 2.44, "RPBE": 2.35, "spread": "0.21 eV, or 9% of their mean size"}, "supercell": [[-9.0873, -10.6957, 0.0], [9.0873, -10.6957, 0.0], [-9.0873, 0.0, 11.703]], "perfect crystal, in r²SCAN": {"Si": {"mean Bader charge": -1.33, "mean Bader volume": 32.3}, "Ca": {"mean Bader charge": 1.33, "mean Bader volume": 15.1}}, "forms, with energies over each method's lowest": [{"form": 1, "energy, eV": {"r²SCAN": 0.0, "PBEsol": 0.0, "RPBE": 0.0}, "in r²SCAN": {"parts": [{"part": "Si interstitial", "neighbours": {"Si": "1 at 2.17", "Ca": "1 at 2.50, 2 at 2.92, 2 at 2.94"}}], "other atoms far off any site, with that distance": [["Si", 0.84], ["Ca", 0.7]], "structure": {"elements, in order": "Si49Ca48", "positions": [[-11.3762, -10.799, 10.7273], [-11.3578, -11.7639, 8.6089], [-6.8268, -9.9416, 6.8307], [-6.8151, -11.4029, 4.8754], [-6.8485, -9.9677, 10.7276], [-6.8193, -11.4217, 8.7599], [-4.5496, -4.6678, 6.8104], [-4.542, -6.0963, 4.841], [-4.5488, -4.6899, 10.7277], [-4.5615, -6.1336, 8.7674], [-4.5602, -15.2417, 6.7918], [-4.5418, -16.7922, 4.9116], [-4.6448, -15.1604, 10.7277], [-4.5676, -16.6532, 8.7663], [-2.2708, -10.0414, 2.8961], [-2.2703, -11.7634, 1.1427], [-2.2712, -9.9462, 6.8113], [-2.2718, -11.4416, 4.8855], [-2.2711, -9.9408, 10.7277], [-2.272, -11.3877, 8.769], [0.0165, -4.5447, 2.9614], [0.0215, -5.9569, 0.9876], [-9.0821, -15.3637, 6.8102], [-0.0019, -6.0964, 4.8408], [-9.0841, -15.3819, 10.7277], [-9.0703, -16.8278, 8.7678], [-6.8011, -9.9407, 2.9203], [-6.8119, -11.4206, 0.9923], [0.0051, -15.3636, 2.9423], [0.0169, -16.8277, 0.9846], [-9.0708, -4.5449, 6.7913], [-0.0021, -16.7922, 4.9117], [-8.9883, -4.4656, 10.7277], [-9.066, -5.9571, 8.7651], [2.2603, -9.9416, 2.9215], [2.2678, -11.4216, 0.9923], [2.2861, -9.9408, 6.8322], [2.2721, -11.4029, 4.8769], [-15.8652, -9.9667, 10.7277], [-6.812, -0.725, 8.7603], [-4.5494, -15.3635, 2.9421], [-4.5615, -16.8293, 0.9851], [-4.5604, -4.5459, 2.9608], [-4.5678, -5.9573, 0.9863], [-2.2714, -20.6419, 2.9411], [6.8152, -11.3876, 0.9835], [-11.3583, -10.0413, 6.8563], [-11.3592, -11.4417, 4.8669], [-11.3372, -8.625, 10.7266], [-11.3599, -14.6974, 8.7598], [-6.8409, -6.8344, 6.8333], [-6.8154, -14.5629, 4.8764], [-6.8743, -6.8283, 10.7277], [-6.8491, -14.551, 8.7441], [-4.5722, -1.5181, 6.7904], [-4.533, -9.2139, 4.8479], [-13.7861, -12.3553, 10.7276], [-4.5604, -9.2161, 8.773], [-4.5546, -12.1475, 6.8161], [-4.5331, -19.9097, 4.9044], [-4.5576, -12.1298, 10.7276], [-13.523, -9.2227, 8.8513], [-2.2723, -6.8379, 2.7918], [-2.2726, -14.6971, 0.9925], [-2.2721, -6.8508, 6.7928], [-2.272, -14.5739, 4.8607], [-11.3591, -17.5622, 10.7277], [-2.272, -14.4385, 8.6971], [-9.0761, -12.147, 2.936], [-0.0987, -9.2228, 0.9103], [-9.0579, -12.2147, 6.7889], [-0.0095, -9.2141, 4.849], [-8.9424, -12.3458, 10.7276], [0.0172, -9.2155, 8.7731], [-6.7901, -6.8348, 2.918], [2.3035, -3.8567, 1.0092], [0.0295, -12.2145, 2.9634], [0.0172, -19.9112, 0.9793], [0.0112, -12.147, 6.8165], [-9.0969, -9.2142, 4.9033], [-9.0732, -1.4339, 10.7278], [-9.1858, -9.223, 8.8416], [2.2464, -6.8345, 2.9192], [2.2381, -14.551, 1.0083], [-6.79, -17.5306, 6.8345], [-6.8155, -3.8672, 4.8762], [-6.7611, -17.5219, 10.7278], [-6.7838, -3.8567, 8.7434], [-4.572, -12.2138, 2.962], [4.5266, -9.2161, 0.9794], [4.5325, -12.1475, 2.9363], [-4.4353, -9.2226, 0.9007], [-2.2721, -17.5466, 2.9596], [-2.2721, -3.7426, 1.0556], [-2.2723, -17.5339, 6.9609], [-2.2721, -3.8781, 4.8919], [-11.3616, -6.1274, 10.7282]]}}}, {"form": 2, "energy, eV": {"r²SCAN": 0.19, "PBEsol": 0.1, "RPBE": 0.05}, "in r²SCAN": {"parts": [{"part": "Si interstitial", "neighbours": {"Si": "1 at 2.22, 1 at 2.35", "Ca": "1 at 2.63, 1 at 2.93, 1 at 2.99"}}], "dumbbell": "Si and Si share Si's site, 2.22 Å apart along about ⟨102⟩.", "other atoms far off any site, with that distance": [["Si", 1.16]], "its vibrations' entropy over form 1's, with thermal expansion, in k": 1.1, "its share of these defects at 300 °C": 0.12}}, {"form": 3, "energy, eV": {"r²SCAN": 0.33, "PBEsol": 0.0, "RPBE": 0.2}, "in r²SCAN": {"parts": [{"part": "Si interstitial", "neighbours": {"Si": "2 at 2.42", "Ca": "2 at 2.58, 2 at 2.92"}}], "its vibrations' entropy over form 1's, with thermal expansion, in k": -1.6}}, {"form": 4, "energy, eV": {"r²SCAN": 0.38, "PBEsol": 0.07, "RPBE": 0.26}, "in r²SCAN": {"parts": [{"part": "Si interstitial", "neighbours": {"Si": "3 at 2.39", "Ca": "1 at 2.63"}}], "dumbbell": "Si and Ca share Ca's site, 2.63 Å apart.", "other atoms far off any site, with that distance": [["Ca", 1.15]], "its vibrations' entropy over form 1's, with thermal expansion, in k": -0.7}}], "hops, with energies likewise": [{"hop": 1, "from form": 2, "to form": 2, "moves": ["Si goes 1.0 Å along about ⟨100⟩", "Si goes 1.0 Å along about ⟨100⟩"], "saddle, eV": {"r²SCAN": 0.39, "PBEsol": 0.23, "RPBE": 0.17}}, {"hop": 2, "from form": 2, "to form": 2, "moves": ["Si goes 1.91 Å along about ⟨001⟩", "Si goes 1.16 Å, from Si's site to off the sites", "Si goes 1.16 Å, from off the sites to Si's site"], "saddle, eV": {"r²SCAN": 0.38, "PBEsol": 0.11, "RPBE": 0.26}, "r²SCAN Vineyard prefactor from form 1, THz": 4.0, "note": "To within 0.15 Å, its saddle is also that of hop 3, and they share its rate in the diffusion."}, {"hop": 3, "from form": 4, "to form": 2, "moves": ["Si goes 1.01 Å", "Si goes 0.98 Å, from Si's site to off the sites"], "saddle, eV": {"r²SCAN": 0.38, "PBEsol": 0.11, "RPBE": 0.26}, "r²SCAN Vineyard prefactor from form 1, THz": 4.0, "note": "To within 0.15 Å, its saddle is also that of hop 2, and they share its rate in the diffusion."}, {"hop": 4, "from form": 1, "to form": 2, "moves": ["Si goes 1.45 Å, from Si's site to off the sites", "Si goes 1.17 Å along about ⟨021⟩, from off the sites to Si's site"], "saddle, eV": {"r²SCAN": 0.39, "PBEsol": 0.27, "RPBE": 0.28}, "r²SCAN Vineyard prefactor from form 1, THz": 2.6}, {"hop": 5, "from form": 1, "to form": 3, "moves": ["Si goes 2.3 Å along about ⟨100⟩"], "saddle, eV": {"r²SCAN": 0.61, "PBEsol": 0.33, "RPBE": 0.47}, "r²SCAN Vineyard prefactor from form 1, THz": 2.0}, {"hop": 6, "from form": 4, "to form": 3, "moves": ["Si goes 2.26 Å along about ⟨110⟩", "Ca goes 1.2 Å, from off the sites to Ca's site"], "saddle, eV": {"r²SCAN": 0.77, "PBEsol": 0.23, "RPBE": 0.54}, "r²SCAN Vineyard prefactor from form 1, THz": 27.0}, {"hop": 7, "from form": 2, "to form": 1, "moves": ["Si goes 3.12 Å", "Si goes 1.21 Å, from off the sites to Si's site", "Si goes 0.77 Å along about ⟨010⟩"], "saddle, eV": {"r²SCAN": 0.69, "PBEsol": 0.46, "RPBE": 0.52}}, {"hop": 8, "from form": 3, "to form": 1, "moves": ["Si goes 2.34 Å"], "saddle, eV": {"r²SCAN": 0.83, "PBEsol": 0.4, "RPBE": 0.63}, "r²SCAN Vineyard prefactor from form 1, THz": 6.5}], "directions": {"along a": {"the hops in one period of r²SCAN's route, each in some orientation and sense": [5, 5], "limiting hop": {"r²SCAN": 5, "PBEsol": 5, "RPBE": 5}, "migration barrier, eV": {"r²SCAN": 0.61, "PBEsol": 0.33, "RPBE": 0.47, "spread": "0.28 eV, or 59% of their mean size"}, "activation energy, with its formation, eV": {"r²SCAN": 3.17, "PBEsol": 2.77, "RPBE": 2.82, "spread": "0.40 eV, or 14% of their mean size"}, "r²SCAN migration volume": -4.6, "rates": {"r²SCAN unstable mode, i THz": 2.1, "r²SCAN Vineyard prefactor from form 1, in the fixed cell, THz": 2.0, "modes too soft to be harmonic, which count as 1.0 THz, with a slightly unstable one negative": [0.9], "prefactor with thermal expansion, as used, THz": 0.88, "log10 of the passages over one such saddle each way, per second, over the number of defects in the lowest form": {"100 °C": {"r²SCAN": 3.7, "PBEsol": 7.5, "RPBE": 5.6, "spread": 3.8}, "300 °C": {"r²SCAN": 6.6, "PBEsol": 9.0, "RPBE": 7.8, "spread": 2.4}, "400 °C": {"r²SCAN": 7.4, "PBEsol": 9.5, "RPBE": 8.4, "spread": 2.1}}}, "log10 of the defect's own diffusion coefficient at 300 °C, in cm²/s": {"r²SCAN": -8.4, "PBEsol": -6.3, "RPBE": -7.7}, "limiting saddle, in r²SCAN": {"moving atoms": [{"element": "Si", "off the straight line": 0.18, "neighbours": {"Si": "1 at 2.27", "Ca": "3 at 2.60"}, "Bader charge": -1.01, "Bader volume": 27.5}], "structure": {"elements, in order": "Si49Ca48", "positions": [[-11.2547, -10.1354, 10.7277], [-11.3702, -11.5453, 8.7114], [-6.839, -9.9656, 6.844], [-6.8386, -11.454, 4.9125], [-6.8304, -9.9516, 10.7277], [-6.8314, -11.4276, 8.7902], [-4.5339, -4.6442, 6.8268], [-4.5251, -6.0777, 4.8577], [-4.5193, -4.6132, 10.7277], [-4.5248, -6.0931, 8.7826], [-4.5513, -15.2289, 6.7881], [-4.5251, -16.7733, 4.8948], [-4.5267, -15.3004, 10.7277], [-4.4907, -16.744, 8.7222], [-2.2678, -10.0001, 2.9537], [-2.2829, -11.5453, 1.0412], [-2.2807, -9.9633, 6.8318], [-2.2724, -11.4471, 4.8961], [-2.2755, -9.9619, 10.7277], [-2.2824, -11.4208, 8.7799], [0.0158, -4.5894, 2.9461], [0.0724, -6.0223, 0.9892], [-9.0777, -15.3389, 6.8309], [0.0149, -6.0911, 4.8665], [-9.0531, -15.3463, 10.7278], [-9.0507, -16.8084, 8.7818], [-6.9004, -9.9915, 2.9901], [-6.8406, -11.4342, 0.9897], [0.0096, -15.3389, 2.9217], [0.0366, -16.8084, 0.9708], [-9.0714, -4.5894, 6.8063], [0.0148, -16.7867, 4.886], [-8.9965, -4.5331, 10.7277], [-9.0148, -6.0224, 8.7633], [2.2483, -9.9656, 2.9084], [2.2559, -11.4276, 0.9622], [2.1869, -9.9915, 6.7625], [2.2486, -11.4539, 4.84], [-15.9882, -9.9927, 10.7278], [-6.8406, -0.7386, 8.763], [-4.5339, -15.3399, 2.9256], [-4.5248, -16.7888, 0.9698], [-4.5513, -4.5331, 2.9645], [-4.4908, -6.0482, 1.0304], [-2.2807, -20.659, 2.9207], [6.8048, -11.4208, 0.9725], [-11.3551, -10.0001, 6.7988], [-11.3596, -11.4472, 4.8564], [-12.8285, -8.5045, 10.7279], [-11.3435, -14.5926, 8.7793], [-6.8025, -6.8319, 6.8258], [-6.8121, -14.5621, 4.8791], [-6.8014, -6.8237, 10.7277], [-6.802, -14.5773, 8.7819], [-4.5549, -1.5361, 6.7796], [-4.5567, -9.2319, 4.9167], [-13.6209, -12.1011, 10.7278], [-4.5544, -9.2185, 8.7855], [-4.555, -12.1698, 6.8367], [-4.5567, -19.9276, 4.8358], [-4.5552, -12.1799, 10.7277], [-13.7409, -9.2796, 8.4205], [-2.2661, -6.8317, 2.8871], [-2.2562, -14.5926, 0.9732], [-2.2588, -6.8376, 6.8214], [-2.2675, -14.5701, 4.8667], [-11.3423, -17.5368, 10.7277], [-2.2644, -14.5258, 8.7387], [-9.1012, -12.1852, 2.9336], [-0.0571, -9.2092, 0.9667], [-9.0935, -12.2047, 6.8316], [-0.0239, -9.2156, 4.8595], [-9.0955, -12.2054, 10.7277], [-0.0038, -9.2195, 8.7753], [-6.7974, -6.8122, 2.9402], [2.3171, -3.8523, 0.9841], [-0.0063, -12.2046, 2.9208], [-0.0039, -19.9152, 0.9772], [-0.0139, -12.1851, 6.8188], [-9.1111, -9.2157, 4.893], [-9.109, -1.4849, 10.7277], [-9.1444, -9.2092, 8.7857], [2.2848, -6.8319, 2.9267], [2.2852, -14.5773, 0.9706], [-6.7973, -17.5079, 6.8123], [-6.8121, -3.8663, 4.8734], [-6.6629, -17.6075, 10.7278], [-6.7701, -3.8523, 8.7684], [-4.5549, -12.2318, 2.9729], [4.5328, -9.2185, 0.9669], [4.5322, -12.1697, 2.9157], [-4.6537, -9.2796, 1.3322], [-2.2588, -17.5333, 2.931], [-2.2644, -3.8301, 1.0138], [-2.2661, -17.5274, 6.8654], [-2.2675, -3.8745, 4.8858], [-11.1795, -6.4844, 10.7277]]}}}, "along b": {"the hops in one period of r²SCAN's route, each in some orientation and sense": [6, 5, 4, 3], "limiting hop": {"r²SCAN": 6, "PBEsol": 5, "RPBE": 6}, "migration barrier, eV": {"r²SCAN": 0.77, "PBEsol": 0.33, "RPBE": 0.54, "spread": "0.44 eV, or 81% of their mean size"}, "activation energy, with its formation, eV": {"r²SCAN": 3.34, "PBEsol": 2.77, "RPBE": 2.89, "spread": "0.57 eV, or 19% of their mean size"}, "r²SCAN migration volume": -10.7, "rates": {"r²SCAN unstable mode, i THz": 2.2, "r²SCAN Vineyard prefactor from form 1, in the fixed cell, THz": 27.0, "modes too soft to be harmonic, which count as 1.0 THz, with a slightly unstable one negative": [0.9], "prefactor with thermal expansion, as used, THz": 4.1, "prefactor in a method with another limiting hop or lowest form, from r²SCAN's vibrations of those, with thermal expansion, as used, THz": {"PBEsol": 0.88}, "log10 of the passages over one such saddle each way, per second, over the number of defects in the lowest form": {"100 °C": {"r²SCAN": 2.1, "PBEsol": 7.5, "RPBE": 5.4, "spread": 5.4}, "300 °C": {"r²SCAN": 5.8, "PBEsol": 9.0, "RPBE": 7.9, "spread": 3.2}, "400 °C": {"r²SCAN": 6.8, "PBEsol": 9.5, "RPBE": 8.6, "spread": 2.7}}}, "log10 of the defect's own diffusion coefficient at 300 °C, in cm²/s": {"r²SCAN": -8.5, "PBEsol": -5.6, "RPBE": -7.2}, "limiting saddle, in r²SCAN": {"moving atoms": [{"element": "Si", "off the straight line": 0.24, "neighbours": {"Si": "2 at 2.45, 1 at 3.00, 1 at 3.05", "Ca": "3 at 2.68, 1 at 2.74"}, "Bader charge": -0.91, "Bader volume": 22.9}, {"element": "Ca", "off the straight line": 0.22, "neighbours": {"Si": "1 at 2.67, 2 at 2.92, 1 at 2.98, 1 at 3.15, 2 at 3.25, 1 at 3.28", "Ca": "2 at 3.50"}, "Bader charge": 1.27, "Bader volume": 14.2}], "structure": {"elements, in order": "Si49Ca48", "positions": [[-11.3305, -9.9812, 10.7068], [-11.3547, -11.4458, 8.7713], [-6.8268, -9.9829, 6.8176], [-6.8244, -11.517, 4.9319], [-6.8278, -9.9557, 10.7321], [-6.8246, -11.421, 8.7776], [-4.5308, -4.6118, 6.8423], [-4.5076, -6.0696, 4.9038], [-4.5458, -4.6039, 10.7301], [-4.5436, -6.0835, 8.7815], [-4.5307, -15.3074, 6.8109], [-4.5436, -16.7792, 4.8718], [-4.5285, -15.3052, 10.7278], [-4.5076, -16.7651, 8.7495], [-2.2431, -9.9813, 2.9467], [-2.2499, -11.4526, 0.9752], [-2.2826, -9.9695, 6.8234], [-2.2674, -11.4458, 4.8821], [-2.3421, -10.0023, 10.6953], [-2.2948, -11.4529, 8.7557], [0.0059, -4.6047, 2.926], [-0.0037, -6.073, 0.9752], [-9.0959, -15.3112, 6.821], [0.0007, -6.0815, 4.8753], [-9.0801, -15.3393, 10.7429], [-9.11, -16.7784, 8.7546], [-6.8486, -9.8219, 2.9087], [-6.8359, -11.3199, 0.9753], [0.0071, -15.3393, 2.9105], [0.0238, -16.8477, 0.9752], [-9.0959, -4.6156, 6.8322], [-0.0228, -16.7785, 4.8986], [-9.0814, -4.6046, 10.7274], [-9.0866, -6.0814, 8.778], [2.2595, -9.9557, 2.9213], [2.2592, -11.4274, 0.9752], [2.2605, -9.9829, 6.8358], [2.2626, -11.4211, 4.8758], [-15.9359, -9.8219, 10.7447], [-6.8245, -0.8214, 8.7213], [-4.5458, -15.2996, 2.9232], [-4.5344, -16.773, 0.9752], [-4.5285, -4.6095, 2.9256], [-4.4985, -6.0658, 0.9753], [-2.3421, -20.698, 2.958], [6.7489, -11.474, 0.9752], [-11.3698, -9.9695, 6.8299], [-11.3821, -11.453, 4.8976], [2.1714, 2.3763, 0.975], [-11.3432, -6.8175, 10.7162], [-11.3559, -14.5612, 8.7847], [-6.8144, -6.827, 6.8276], [-6.8159, -14.5618, 4.88], [-6.8154, -6.8226, 10.7311], [-6.8162, -14.5287, 8.7293], [-4.5647, -1.4946, 6.8409], [-4.5662, -9.2218, 4.8797], [-13.657, -12.1504, 10.7275], [-4.5683, -9.221, 8.7625], [-4.5647, -12.1903, 6.8125], [-4.5683, -19.9167, 4.8908], [-4.578, -12.1868, 10.718], [-13.6534, -9.2219, 8.7735], [-2.2559, -6.8176, 2.9372], [-2.289, -14.5455, 0.9752], [-2.2702, -6.838, 6.8288], [-2.2686, -14.5612, 4.8686], [-11.3696, -17.524, 10.7164], [-2.2687, -14.5565, 8.77], [-9.0848, -12.159, 2.9375], [0.0008, -9.2118, 0.9752], [-9.0801, -12.1892, 6.8207], [0.004, -9.2194, 4.8858], [-9.0767, -12.1877, 10.7266], [-0.0011, -9.2211, 8.7745], [-6.7813, -6.7297, 3.1238], [2.2728, -3.8424, 0.9752], [0.0106, -12.1877, 2.9267], [-0.3233, -19.9799, 0.9751], [0.0071, -12.1894, 6.8325], [-9.0883, -9.2211, 4.8788], [-9.0848, -1.4632, 10.7158], [-9.0833, -9.2194, 8.7675], [2.2719, -6.8226, 2.9222], [2.2733, -14.573, 0.9752], [-6.8143, -17.5227, 6.8257], [-6.8162, -3.8329, 4.924], [-6.7812, -17.425, 10.5293], [-6.816, -3.8662, 8.7733], [-4.5697, -12.1505, 2.9259], [4.5197, -9.2168, 0.9752], [4.5092, -12.1869, 2.9354], [-4.3214, -9.214, 0.9753], [-2.2824, -17.5241, 2.9369], [-2.2419, -3.8415, 0.9752], [-2.2702, -17.5337, 6.8244], [-2.2688, -3.8609, 4.8833]]}}}, "along c": {"the hops in one period of r²SCAN's route, each in some orientation and sense": [3, 3, 3, 3], "limiting hop": {"r²SCAN": 3, "PBEsol": 2, "RPBE": 3}, "migration barrier, eV": {"r²SCAN": 0.38, "PBEsol": 0.11, "RPBE": 0.26, "spread": "0.27 eV, or 106% of their mean size"}, "form 1 isn't on this route, whose barrier from its own lowest form is, in eV": {"r²SCAN": 0.19, "PBEsol": 0.04, "RPBE": 0.22}, "activation energy, with its formation, eV": {"r²SCAN": 2.94, "PBEsol": 2.55, "RPBE": 2.61, "spread": "0.39 eV, or 15% of their mean size"}, "r²SCAN migration volume": -5.1, "rates": {"r²SCAN unstable mode, i THz": 2.6, "r²SCAN Vineyard prefactor from form 1, in the fixed cell, THz": 4.0, "modes too soft to be harmonic, which count as 1.0 THz, with a slightly unstable one negative": [0.9], "prefactor with thermal expansion, as used, THz": 1.6, "prefactor in a method with another limiting hop or lowest form, from r²SCAN's vibrations of those, with thermal expansion, as used, THz": {"PBEsol": 1.6}, "log10 of the passages over one such saddle each way, per second, over the number of defects in the lowest form": {"100 °C": {"r²SCAN": 7.0, "PBEsol": 10.7, "RPBE": 8.7, "spread": 3.7}, "300 °C": {"r²SCAN": 8.8, "PBEsol": 11.2, "RPBE": 9.9, "spread": 2.4}, "400 °C": {"r²SCAN": 9.3, "PBEsol": 11.3, "RPBE": 10.2, "spread": 2.0}}}, "log10 of the defect's own diffusion coefficient at 300 °C, in cm²/s": {"r²SCAN": -5.4, "PBEsol": -3.6, "RPBE": -4.9}, "limiting saddle, in r²SCAN": {"moving atoms": [{"element": "Si", "off the straight line": 0.06, "neighbours": {"Si": "1 at 2.36, 1 at 2.38, 1 at 2.43", "Ca": "1 at 2.64"}, "Bader charge": -0.91, "Bader volume": 26.1}, {"element": "Si", "off the straight line": 0.08, "neighbours": {"Si": "1 at 2.36, 1 at 2.40, 1 at 2.92", "Ca": "1 at 2.82, 1 at 2.99, 1 at 3.02, 1 at 3.09, 1 at 3.12"}, "Bader charge": -1.12, "Bader volume": 28.2}], "structure": {"elements, in order": "Si49Ca48", "positions": [[-11.2978, -9.968, 10.7116], [-11.3193, -11.4217, 8.7481], [-6.8114, -9.9624, 6.8114], [-6.7939, -11.4937, 4.9075], [-6.8301, -9.966, 10.7171], [-6.8106, -11.4234, 8.7609], [-4.5529, -4.6098, 6.7935], [-4.5573, -6.0889, 4.8525], [-4.5615, -4.6279, 10.7207], [-4.5723, -6.0706, 8.739], [-4.5432, -15.284, 6.8422], [-4.5701, -16.7693, 4.9168], [-4.5459, -15.3089, 10.7294], [-4.539, -16.755, 8.7792], [-2.2157, -9.9643, 2.9317], [-2.2035, -11.4232, 0.9701], [-2.2537, -9.9525, 6.8528], [-2.226, -11.4145, 4.9018], [-2.4005, -9.9944, 10.6553], [-2.2597, -11.457, 8.7663], [-0.0069, -4.6084, 2.9196], [0.0011, -6.0807, 0.9714], [-9.0912, -15.3161, 6.8192], [-0.003, -6.0856, 4.8765], [-9.1098, -15.2395, 10.6907], [-9.1038, -16.7631, 8.7862], [-6.5245, -10.0288, 3.003], [-6.5438, -11.6742, 1.0774], [-0.0195, -15.248, 2.9511], [-0.0571, -16.6208, 0.967], [-9.084, -4.6256, 6.8202], [-0.0063, -16.7802, 4.8511], [-9.0885, -4.5938, 10.7353], [-9.0857, -6.0752, 8.777], [2.2601, -9.9701, 2.9352], [2.2546, -11.4259, 0.9728], [2.2826, -9.9759, 6.8469], [2.2752, -11.4367, 4.8827], [-15.5812, -9.8683, 10.4839], [-6.792, -0.8029, 8.7523], [-4.5585, -15.3331, 2.9303], [-4.5351, -16.8116, 0.972], [-4.5527, -4.6268, 2.914], [-4.5463, -6.0816, 0.9671], [-2.4003, -20.7032, 3.0038], [6.7421, -11.4301, 0.9717], [-11.3282, -9.9644, 6.7896], [-11.3549, -11.4726, 4.886], [1.5255, 1.1584, 0.8623], [-11.3525, -6.8188, 10.7271], [-11.3688, -14.5379, 8.7337], [-6.8223, -6.838, 6.7877], [-6.8301, -14.565, 4.8591], [-6.8256, -6.8255, 10.7164], [-6.821, -14.5695, 8.7767], [-4.5396, -1.4928, 6.819], [-4.4871, -9.2002, 4.9038], [-13.5549, -12.1987, 10.6829], [-4.5805, -9.2081, 8.7522], [-4.5357, -12.1785, 6.8286], [-4.5822, -19.9106, 4.8973], [-4.5822, -12.1929, 10.7137], [-13.521, -9.1655, 8.6974], [-2.2693, -6.8276, 2.9166], [-2.3024, -14.5401, 0.9696], [-2.2754, -6.822, 6.8171], [-2.2693, -14.5414, 4.9126], [-11.43, -17.4204, 10.6097], [-2.2514, -14.547, 8.7969], [-9.0224, -12.0143, 2.7971], [0.0147, -9.2101, 0.9721], [-9.0626, -12.1862, 6.7999], [0.0202, -9.2147, 4.8984], [-9.0692, -12.1624, 10.7084], [0.0412, -9.2118, 8.8107], [-6.8771, -6.9704, 2.7908], [2.2678, -3.9072, 0.9824], [0.0167, -12.1651, 2.9387], [-0.9713, -19.4005, 0.9921], [0.0226, -12.1822, 6.847], [-9.0511, -9.2322, 4.8419], [-8.9842, -1.2758, 10.8747], [-9.0708, -9.2111, 8.7538], [2.2621, -6.8297, 2.9372], [2.2616, -14.5711, 0.9712], [-6.8171, -17.5403, 6.8794], [-6.823, -3.8869, 4.8565], [-6.8631, -17.6108, 10.8035], [-6.8279, -3.8677, 8.7853], [-4.4255, -12.2294, 2.9901], [4.4704, -9.2299, 0.9736], [4.5017, -12.2029, 2.9321], [-4.4914, -9.2565, 0.9538], [-2.345, -17.4198, 3.0417], [-2.2664, -3.8442, 0.9723], [-2.2642, -17.5107, 6.8242], [-2.2634, -3.8671, 4.8505]]}}}}, "for reference, copper's vacancy, calculated alike": {"migration barrier, eV": {"r²SCAN": 0.81, "PBEsol": 0.82, "RPBE": 0.69}, "activation energy, with its formation, eV": {"r²SCAN": 1.96, "PBEsol": 2.07, "RPBE": 1.68}}, "doubts": ["Some of these results are doubtful; see the notes after them."], "notes_on_the_results": {"doubts": ["The potential's search left paths untried or unsettled that might be lower.", "Among the single defects, which set the chemical potentials: The search found other magnetic states, lower by up to 0.09 eV in r²SCAN. Their energies are used, but their structures weren't relaxed again. r²SCAN tends to overstate metals' magnetism."]}, "run_times": ["r²SCAN relaxation of the crystal, and its stresses in each functional, in our DFT code (4 atoms): 93 s on 16 vCPUs (AMD EPYC).", "r²SCAN relaxation in our DFT code, 5 runs (96 to 97 atoms): 14 to 108 s each on 16 vCPUs (AMD EPYC, Intel Xeon).", "r²SCAN single point, with a search for lower electronic states, in our DFT code (96 atoms): 173 s on 16 vCPUs (AMD EPYC).", "PBEsol single point, with a search for lower electronic states, in our DFT code (96 atoms): 114 s on 16 vCPUs (AMD EPYC).", "RPBE single point, with a search for lower electronic states, in our DFT code (96 atoms): 136 s on 16 vCPUs (AMD EPYC).", "r²SCAN vibrations in our DFT code, 6 runs (96 to 97 atoms): 13 to 399 s each on one H200.", "search for forms and paths on a learned potential (97 atoms): 10,954 s on 16 vCPUs (AMD EPYC).", "r²SCAN single points on proposed structures in our DFT code, 5 runs (97 atoms): 9 to 13 s each on one H200.", "r²SCAN climbing-image elastic band in our DFT code, 16 runs (97 atoms): 15 to 31 s each on one H200.", "r²SCAN relaxation in our DFT code, 6 runs (97 atoms): 8 to 13 s each on one H200.", "r²SCAN single point, with a search for lower electronic states, in our DFT code, 12 runs (97 atoms): 12 to 18 s each on one H200.", "PBEsol single point, with a search for lower electronic states, in our DFT code, 12 runs (97 atoms): 10 to 17 s each on one H200.", "RPBE single point, with a search for lower electronic states, in our DFT code, 12 runs (97 atoms): 11 to 19 s each on one H200.", "r²SCAN vibrations, for some of the atoms, in our DFT code, 6 runs (97 atoms): 4,058 to 7,175 s each on 16 vCPUs (Intel Xeon).", "r²SCAN vibrations, for some of the atoms, in our DFT code (97 atoms): 95 s on one H100."]}